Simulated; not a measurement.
{"series": "Thermal ALD on Ir(111) with Si2H6", "what_changes": "the metal's precursor", "about": "These values are gathered from the members' own records, and the series may have further members that aren't given here. A pair of members is compared in the methods that have both. The methods disagree on it if two put it in opposite orders, each by more than any stated margin, and it's otherwise too close to tell if one is within that margin. Signs are counted likewise. A percentage is null where the mean size is within the margin. Agreement between methods doesn't show that they're right.", "quantities": [{"quantity": "the lowest temperature at which the film grows, limited or not, in K", "methods_and_checks": ["Our own mean-field simulations of thermal ALD on one face of the film, every 25 °C from 50 to 650 °C, with rate constants from plane-wave DFT: rev-vdW-DF2's structures and vibrations, and each functional's single points. Doses are 10 Pa of the precursor for 2 s and 100 Pa of each co-reactant for 10 s. optB88-vdW is close kin to rev-vdW-DF2, and RPBE has no dispersion, which can give a molecule a false barrier to landing. The model has only the film's own surface and buries free carbon only where a quantity says so, so it can miss the decomposition that ends a real window. It assumes that by-products never return, so that an uphill cycle can run, that a dose of Si or B limits itself, and that just one layer of a compound film can react in a cycle, and mixes freely. It also assumes that H and a co-reactant's own species don't crowd the precursor's, though in DFT's layers they do. Many windows rest on that, so a note gives rev-vdW-DF2's value with shared crowding where it differs. Each cycle has its own list of steps, whose choice can change a carbon-bearing precursor's growth hundreds of times, and decide whether there is any. A full layer can jam, since a step's products need their whole size in it, which can give a false lack of growth. Growth can be very sensitive to those sizes: making one residue 7% smaller cut one cycle's a hundredfold, and giving fragments that differ only in H their own sizes, in place of one, moved some onsets by over 200 K, in several functionals alike. Growth counts as the film's where it's near its composition, the precursor doesn't go on depositing with its residues, and no one foreign solid stays favoured, with over one atom a nm² of its foreign elements on the face, through all the doses (in unlimited growth, the precursor's) of the last cycle, or of most of the last ones where they swing. One usually is after some dose, so a real film may be impure. Growth doesn't count as self-limited where a longer dose of the precursor, or of a co-reactant with Al or Zn, was found to raise the deposit steeply, to several layers. All four functionals put every checked deposition from a halide, a carbonyl or RuO4 too far uphill, by about half of its enthalpy's mean size, so a lack of growth, or etching, may be false even where they agree. This model missed our pass mark against published processes (70% of each outcome right, and temperatures within 50 K, better than guessing their median and 75% in order). So did an earlier version, whose cases guided its changes. It ran at its own doses, on flat faces, and is fitted to no case, but wasn't built blind to any. Growth counted, self-limited or not, at any temperature that the paper tried, unless one foreign solid stayed favoured. The figures are rev-vdW-DF2's. Its new cases are too few for a pass. Of 6 processes that grew the metal, it grew it in 3, but all of those are just old cases with one more dose. In 6 that grew an oxide or a nitride, it grew no metal, but nothing else either. For 7 precursors, its temperatures of decomposition were a mean 219 K from the published ones (42% of the absolute temperature; +162 K with its sign), or 120 K (23%; +40 K) if their carbon can become graphite, against 85 K for guessing their median. Many of the published ones are only upper bounds, and one is disputed. On the old cases, which are no test of the changes, it grew the metal in 19 of the 24 that did (RPBE in 4, and rev-vdW-DF2 in 2 if every adsorbate crowds every other), and wrongly in 3 of the 11 that didn't. It was off by 78 K (16%; +58 K) in 18 lowest reported temperatures of growth, against 47 K for guessing, and by 267 K (50%; +255 K) in 8 of decomposition, or 126 K (24%; +37 K) with graphite, against 86 K. Temperatures outside 50 to 650 °C count as those ends, and without graphite 9 of the 15 precursors didn't decompose below 650 °C. Most of the processes that grew the metal burn the ligands of Ru, Rh or Ir, and none confirms the model's growth from a chloride, or of a silicide or an aluminide. The model also missed our pass mark on published processes for Co, Cu, Ni, Pt, W and four nitrides, with no silicide or aluminide among them. They were listed beforehand, but the model was then changed after runs on closely related cycles, and a few weren't calculated. In rev-vdW-DF2 it grew the metal in 13 of 15 that did (7 if every adsorbate crowds every other, and 4 in RPBE), though two of those were only a Cu precursor's own decomposition. The count stayed at 13 until more of nitrogen's steps were added, which made it 14, but that came after these results had been seen, so the gain is no test. It grew the metal in just 2 of 12 more that had been set aside as poorer tests. It grew a conducting nitride in 2 of 10 that did, and only from 450 °C. Of 28 that gave an oxide, another nitride or nothing, it wrongly grew the conductor in 11 (4 with that crowding), and nothing in 14. With O₂ or O₃ as the only co-reactant, all 12 processes of Co, Cu, Ni and W really gave oxides, but it gave the metal in 7. It was off by a mean 122 K (23% of the absolute temperature; +89 K with its sign) in 11 lowest reported temperatures of growth, most of all on the nitrides, against 79 K for guessing their median. In 11 temperatures of decomposition, many only bounds and none on Cu or Ni, it was off by 264 K (51%; +264 K), or 135 K (26%; +84 K) with graphite, against 66 K. Those figures count as 650 °C the 2 that didn't grow below that, and the 7 that didn't decompose (1 with graphite)."], "members": [{"member": "Ir(C2H4)2(acac)", "note": "None up to 923 K in rev-vdW-DF2, r²SCAN+rVV10, optB88-vdW and RPBE. The cycles already deposit from 623 K in rev-vdW-DF2 (solid SiC), 623 K in r²SCAN+rVV10 (solid SiC) and 573 K in optB88-vdW (solid SiC), and only the favouring of that solid keeps this from counting. How much of it would form wasn't calculated. The precursor's carbon has no sink in the model's main runs, so any that stays shuts the face, and limits the growth by assumption. A lack of deposition by the precursor alone, or a window's upper end, is therefore no sign that it's stable. In the other limit, if its carbon can also become graphite with no barrier, which may be too easy, the precursor alone first goes on depositing at 150 °C in rev-vdW-DF2. Only bare C atoms and chains become graphite, so any other fragments can jam the face, and delay that by over 100 K."}, {"member": "Ir(Me-amd)(CO)2", "note": "None up to 923 K in rev-vdW-DF2, r²SCAN+rVV10, optB88-vdW and RPBE. The cycles already deposit from 448 K in rev-vdW-DF2 (solid Si3N4), 548 K in r²SCAN+rVV10 (solid SiC), 448 K in optB88-vdW (solid Si3N4) and 473 K in RPBE (solid Ir3Si4), and only the favouring of that solid keeps this from counting. How much of it would form wasn't calculated. The precursor's carbon has no sink in the model's main runs, so any that stays shuts the face, and limits the growth by assumption. A lack of deposition by the precursor alone, or a window's upper end, is therefore no sign that it's stable. In the other limit, if its carbon can also become graphite with no barrier, which may be too easy, the precursor alone first goes on depositing at 175 °C in rev-vdW-DF2. Only bare C atoms and chains become graphite, so any other fragments can jam the face, and delay that by over 100 K. Growth counts as self-limited at 650 °C in RPBE, though it's unlimited at a lower temperature. Only thresholds tell the two apart, so it may still rise in step with the dose."}, {"member": "Ir(acac)(CO)2", "note": "None up to 923 K in rev-vdW-DF2, r²SCAN+rVV10, optB88-vdW and RPBE. The cycles already deposit from 548 K in rev-vdW-DF2 (solid SiC), 598 K in r²SCAN+rVV10 (solid SiC) and 573 K in optB88-vdW (solid SiC), and only the favouring of that solid keeps this from counting. How much of it would form wasn't calculated. The precursor's carbon has no sink in the model's main runs, so any that stays shuts the face, and limits the growth by assumption. A lack of deposition by the precursor alone, or a window's upper end, is therefore no sign that it's stable. In the other limit, if its carbon can also become graphite with no barrier, which may be too easy, the precursor alone first goes on depositing at 175 °C in rev-vdW-DF2. Only bare C atoms and chains become graphite, so any other fragments can jam the face, and delay that by over 100 K."}, {"member": "Ir(acac)3", "note": "None up to 923 K in rev-vdW-DF2, r²SCAN+rVV10, optB88-vdW and RPBE. The precursor's carbon has no sink in the model's main runs, so any that stays shuts the face, and limits the growth by assumption. A lack of deposition by the precursor alone, or a window's upper end, is therefore no sign that it's stable. In the other limit, if its carbon can also become graphite with no barrier, which may be too easy, the precursor alone first goes on depositing at 225 °C in rev-vdW-DF2. Only bare C atoms and chains become graphite, so any other fragments can jam the face, and delay that by over 100 K."}, {"member": "Ir(hfac)(CO)2", "note": "None up to 923 K in rev-vdW-DF2, r²SCAN+rVV10, optB88-vdW and RPBE. The precursor's carbon has no sink in the model's main runs, so any that stays shuts the face, and limits the growth by assumption. A lack of deposition by the precursor alone, or a window's upper end, is therefore no sign that it's stable. In the other limit, if its carbon can also become graphite with no barrier, which may be too easy, the precursor alone still stops up to 650 °C in rev-vdW-DF2. Other residues, or fragments that don't reach bare C, can still shut the face, so that is no sign of stability either."}, {"member": "IrCl(CO)3", "note": "With shared crowding, none. The cycles already deposit from 348 K in rev-vdW-DF2 (solid Ir3Si4), 373 K in r²SCAN+rVV10 (solid Ir3Si4), 348 K in optB88-vdW (solid Ir4Si5) and 348 K in RPBE (solid Ir4Si5), and only the favouring of that solid keeps this from counting. How much of it would form wasn't calculated. The precursor's carbon has no sink in the model's main runs, so any that stays shuts the face, and limits the growth by assumption. A lack of deposition by the precursor alone, or a window's upper end, is therefore no sign that it's stable. In the other limit, if its carbon can also become graphite with no barrier, which may be too easy, the precursor alone first goes on depositing at 200 °C in rev-vdW-DF2. Only bare C atoms and chains become graphite, so any other fragments can jam the face, and delay that by over 100 K. IrCl3 (which is assumed to be as volatile as IrI3) leaves as fast as its vapour pressure in the model allows at 525 to 600 °C in rev-vdW-DF2; 575 to 650 °C in r²SCAN+rVV10; 550 to 650 °C in optB88-vdW. That rate is an upper bound, and the pressure can be several powers of ten off, so any etching, onset or end of growth there is unsure. At 175 to 225 °C in rev-vdW-DF2; 200 to 275 °C in r²SCAN+rVV10; 150 to 225 °C in optB88-vdW growth counts as unlimited only because it's over 30 atoms a nm². It may be saturated, since one layer of Si or B can reduce about 70. ", "rev-vdW-DF2": 448.0, "r²SCAN+rVV10": 498.0, "optB88-vdW": 448.0, "RPBE": 548.0}, {"member": "IrCl3", "note": "With shared crowding, 548 K. The cycles already deposit from 373 K in rev-vdW-DF2 (solid Ir4Si5), 373 K in r²SCAN+rVV10 (solid Ir3Si4), 373 K in optB88-vdW (solid Ir4Si5) and 473 K in RPBE (solid Ir3Si4), and only the favouring of that solid keeps this from counting. How much of it would form wasn't calculated. At 225 °C rev-vdW-DF2 favours solid Ir3Si4 after Si2H6, by 1.05 eV an atom. The model keeps such atoms on top, for another dose to remove, so a real film may be less pure, or that solid. In rev-vdW-DF2, if it is as volatile as IrI3, IrCl3's dose is over 10,000 times its vapour pressure at 50 to 600 °C, so it would probably just condense there. The model doesn't let it, so any growth there may be false.", "rev-vdW-DF2": 448.0, "r²SCAN+rVV10": 498.0, "optB88-vdW": 448.0, "RPBE": 573.0}, {"member": "IrF6", "note": "With shared crowding, none. At 375 °C rev-vdW-DF2 favours solid Ir3Si4 after Si2H6, by 1.08 eV an atom. The model keeps such atoms on top, for another dose to remove, so a real film may be less pure, or that solid. Up to 400 °C the film is etched as IrF4 in only some functionals (350 to 400 °C in RPBE), so that may be their error. Near or below the simulated amounts of SiF*, DFT's layers rebuild the face or react, so their saturation is unsure, and a real face may go on reacting.", "rev-vdW-DF2": 598.0, "r²SCAN+rVV10": 673.0, "optB88-vdW": 598.0, "RPBE": 598.0}], "agreement": {"margin": 25.0, "all methods but RPBE": {"on_each_member's_sign": {"agree": 3, "disagree": 0}, "on_each_pair's_order": {"agree": 2, "disagree": 0, "too_close_to_tell": 1}}, "all methods": {"on_each_member's_sign": {"agree": 3, "disagree": 0}, "on_each_pair's_order": {"agree": 1, "disagree": 0, "too_close_to_tell": 2}}, "r²SCAN+rVV10 against rev-vdW-DF2": {"on_each_member's_sign": {"agree": 3, "disagree": 0}, "on_each_pair's_order": {"agree": 2, "disagree": 0, "too_close_to_tell": 1}, "mean_difference": 58.3, "mean_absolute_difference_as_percent_of_the_mean_size": 11.7, "mean_absolute_difference_in_changes_between_members_as_percent_of_their_mean_size": 16.7}, "optB88-vdW against rev-vdW-DF2": {"on_each_member's_sign": {"agree": 3, "disagree": 0}, "on_each_pair's_order": {"agree": 2, "disagree": 0, "too_close_to_tell": 1}, "mean_difference": 0.0, "mean_absolute_difference_as_percent_of_the_mean_size": 0.0, "mean_absolute_difference_in_changes_between_members_as_percent_of_their_mean_size": 0.0}, "RPBE against rev-vdW-DF2": {"on_each_member's_sign": {"agree": 3, "disagree": 0}, "on_each_pair's_order": {"agree": 1, "disagree": 0, "too_close_to_tell": 2}, "mean_difference": 75.0, "mean_absolute_difference_as_percent_of_the_mean_size": 15.1, "mean_absolute_difference_in_changes_between_members_as_percent_of_their_mean_size": 83.3}}}, {"quantity": "the lowest temperature at which the precursor by itself goes on depositing its metal, or a carbide, nitride, oxide or phosphide of it, in K", "methods_and_checks": ["Our own mean-field simulations of thermal ALD on one face of the film, every 25 °C from 50 to 650 °C, with rate constants from plane-wave DFT: rev-vdW-DF2's structures and vibrations, and each functional's single points. Doses are 10 Pa of the precursor for 2 s and 100 Pa of each co-reactant for 10 s. optB88-vdW is close kin to rev-vdW-DF2, and RPBE has no dispersion, which can give a molecule a false barrier to landing. The model has only the film's own surface and buries free carbon only where a quantity says so, so it can miss the decomposition that ends a real window. It assumes that by-products never return, so that an uphill cycle can run, that a dose of Si or B limits itself, and that just one layer of a compound film can react in a cycle, and mixes freely. It also assumes that H and a co-reactant's own species don't crowd the precursor's, though in DFT's layers they do. Many windows rest on that, so a note gives rev-vdW-DF2's value with shared crowding where it differs. Each cycle has its own list of steps, whose choice can change a carbon-bearing precursor's growth hundreds of times, and decide whether there is any. A full layer can jam, since a step's products need their whole size in it, which can give a false lack of growth. Growth can be very sensitive to those sizes: making one residue 7% smaller cut one cycle's a hundredfold, and giving fragments that differ only in H their own sizes, in place of one, moved some onsets by over 200 K, in several functionals alike. Growth counts as the film's where it's near its composition, the precursor doesn't go on depositing with its residues, and no one foreign solid stays favoured, with over one atom a nm² of its foreign elements on the face, through all the doses (in unlimited growth, the precursor's) of the last cycle, or of most of the last ones where they swing. One usually is after some dose, so a real film may be impure. Growth doesn't count as self-limited where a longer dose of the precursor, or of a co-reactant with Al or Zn, was found to raise the deposit steeply, to several layers. All four functionals put every checked deposition from a halide, a carbonyl or RuO4 too far uphill, by about half of its enthalpy's mean size, so a lack of growth, or etching, may be false even where they agree. This model missed our pass mark against published processes (70% of each outcome right, and temperatures within 50 K, better than guessing their median and 75% in order). So did an earlier version, whose cases guided its changes. It ran at its own doses, on flat faces, and is fitted to no case, but wasn't built blind to any. Growth counted, self-limited or not, at any temperature that the paper tried, unless one foreign solid stayed favoured. The figures are rev-vdW-DF2's. Its new cases are too few for a pass. Of 6 processes that grew the metal, it grew it in 3, but all of those are just old cases with one more dose. In 6 that grew an oxide or a nitride, it grew no metal, but nothing else either. For 7 precursors, its temperatures of decomposition were a mean 219 K from the published ones (42% of the absolute temperature; +162 K with its sign), or 120 K (23%; +40 K) if their carbon can become graphite, against 85 K for guessing their median. Many of the published ones are only upper bounds, and one is disputed. On the old cases, which are no test of the changes, it grew the metal in 19 of the 24 that did (RPBE in 4, and rev-vdW-DF2 in 2 if every adsorbate crowds every other), and wrongly in 3 of the 11 that didn't. It was off by 78 K (16%; +58 K) in 18 lowest reported temperatures of growth, against 47 K for guessing, and by 267 K (50%; +255 K) in 8 of decomposition, or 126 K (24%; +37 K) with graphite, against 86 K. Temperatures outside 50 to 650 °C count as those ends, and without graphite 9 of the 15 precursors didn't decompose below 650 °C. Most of the processes that grew the metal burn the ligands of Ru, Rh or Ir, and none confirms the model's growth from a chloride, or of a silicide or an aluminide. The model also missed our pass mark on published processes for Co, Cu, Ni, Pt, W and four nitrides, with no silicide or aluminide among them. They were listed beforehand, but the model was then changed after runs on closely related cycles, and a few weren't calculated. In rev-vdW-DF2 it grew the metal in 13 of 15 that did (7 if every adsorbate crowds every other, and 4 in RPBE), though two of those were only a Cu precursor's own decomposition. The count stayed at 13 until more of nitrogen's steps were added, which made it 14, but that came after these results had been seen, so the gain is no test. It grew the metal in just 2 of 12 more that had been set aside as poorer tests. It grew a conducting nitride in 2 of 10 that did, and only from 450 °C. Of 28 that gave an oxide, another nitride or nothing, it wrongly grew the conductor in 11 (4 with that crowding), and nothing in 14. With O₂ or O₃ as the only co-reactant, all 12 processes of Co, Cu, Ni and W really gave oxides, but it gave the metal in 7. It was off by a mean 122 K (23% of the absolute temperature; +89 K with its sign) in 11 lowest reported temperatures of growth, most of all on the nitrides, against 79 K for guessing their median. In 11 temperatures of decomposition, many only bounds and none on Cu or Ni, it was off by 264 K (51%; +264 K), or 135 K (26%; +84 K) with graphite, against 66 K. Those figures count as 650 °C the 2 that didn't grow below that, and the 7 that didn't decompose (1 with graphite)."], "members": [{"member": "Ir(C2H4)2(acac)", "note": "No temperature can be given in RPBE. The precursor's carbon has no sink in the model's main runs, so any that stays shuts the face, and limits the growth by assumption. A lack of deposition by the precursor alone, or a window's upper end, is therefore no sign that it's stable. In the other limit, if its carbon can also become graphite with no barrier, which may be too easy, the precursor alone first goes on depositing at 150 °C in rev-vdW-DF2. Only bare C atoms and chains become graphite, so any other fragments can jam the face, and delay that by over 100 K.", "rev-vdW-DF2": 623.0, "r²SCAN+rVV10": 648.0, "optB88-vdW": 598.0}, {"member": "Ir(Me-amd)(CO)2", "note": "With shared crowding, 398 K. The precursor's carbon has no sink in the model's main runs, so any that stays shuts the face, and limits the growth by assumption. A lack of deposition by the precursor alone, or a window's upper end, is therefore no sign that it's stable. In the other limit, if its carbon can also become graphite with no barrier, which may be too easy, the precursor alone first goes on depositing at 175 °C in rev-vdW-DF2. Only bare C atoms and chains become graphite, so any other fragments can jam the face, and delay that by over 100 K.", "rev-vdW-DF2": 523.0, "r²SCAN+rVV10": 548.0, "optB88-vdW": 448.0, "RPBE": 473.0}, {"member": "Ir(acac)(CO)2", "note": "No temperature can be given in RPBE. The precursor's carbon has no sink in the model's main runs, so any that stays shuts the face, and limits the growth by assumption. A lack of deposition by the precursor alone, or a window's upper end, is therefore no sign that it's stable. In the other limit, if its carbon can also become graphite with no barrier, which may be too easy, the precursor alone first goes on depositing at 175 °C in rev-vdW-DF2. Only bare C atoms and chains become graphite, so any other fragments can jam the face, and delay that by over 100 K.", "rev-vdW-DF2": 573.0, "r²SCAN+rVV10": 598.0, "optB88-vdW": 573.0}, {"member": "Ir(acac)3", "note": "No temperature can be given in rev-vdW-DF2, r²SCAN+rVV10, optB88-vdW and RPBE. The precursor's carbon has no sink in the model's main runs, so any that stays shuts the face, and limits the growth by assumption. A lack of deposition by the precursor alone, or a window's upper end, is therefore no sign that it's stable. In the other limit, if its carbon can also become graphite with no barrier, which may be too easy, the precursor alone first goes on depositing at 225 °C in rev-vdW-DF2. Only bare C atoms and chains become graphite, so any other fragments can jam the face, and delay that by over 100 K."}, {"member": "Ir(hfac)(CO)2", "note": "No temperature can be given in rev-vdW-DF2, r²SCAN+rVV10, optB88-vdW and RPBE. The precursor's carbon has no sink in the model's main runs, so any that stays shuts the face, and limits the growth by assumption. A lack of deposition by the precursor alone, or a window's upper end, is therefore no sign that it's stable. In the other limit, if its carbon can also become graphite with no barrier, which may be too easy, the precursor alone still stops up to 650 °C in rev-vdW-DF2. Other residues, or fragments that don't reach bare C, can still shut the face, so that is no sign of stability either."}, {"member": "IrCl(CO)3", "note": "The precursor's carbon has no sink in the model's main runs, so any that stays shuts the face, and limits the growth by assumption. A lack of deposition by the precursor alone, or a window's upper end, is therefore no sign that it's stable. In the other limit, if its carbon can also become graphite with no barrier, which may be too easy, the precursor alone first goes on depositing at 200 °C in rev-vdW-DF2. Only bare C atoms and chains become graphite, so any other fragments can jam the face, and delay that by over 100 K. IrCl3 (which is assumed to be as volatile as IrI3) leaves as fast as its vapour pressure in the model allows at 525 to 600 °C in rev-vdW-DF2; 575 to 650 °C in r²SCAN+rVV10; 550 to 650 °C in optB88-vdW. That rate is an upper bound, and the pressure can be several powers of ten off, so any etching, onset or end of growth there is unsure.", "rev-vdW-DF2": 473.0, "r²SCAN+rVV10": 523.0, "optB88-vdW": 498.0, "RPBE": 498.0}, {"member": "IrCl3", "note": "In rev-vdW-DF2, if it is as volatile as IrI3, IrCl3's dose is over 10,000 times its vapour pressure at 50 to 600 °C, so it would probably just condense there. The model doesn't let it, so any growth there may be false.", "rev-vdW-DF2": 498.0, "r²SCAN+rVV10": 548.0, "optB88-vdW": 498.0, "RPBE": 498.0}, {"member": "IrF6", "note": "None up to 923 K in rev-vdW-DF2, r²SCAN+rVV10, optB88-vdW and RPBE."}], "agreement": {"margin": 25.0, "all methods but RPBE": {"on_each_member's_sign": {"agree": 5, "disagree": 0}, "on_each_pair's_order": {"agree": 6, "disagree": 1, "too_close_to_tell": 3}}, "all methods": {"on_each_member's_sign": {"agree": 5, "disagree": 0}, "on_each_pair's_order": {"agree": 6, "disagree": 1, "too_close_to_tell": 3}}, "r²SCAN+rVV10 against rev-vdW-DF2": {"on_each_member's_sign": {"agree": 5, "disagree": 0}, "on_each_pair's_order": {"agree": 7, "disagree": 0, "too_close_to_tell": 3}, "mean_difference": 35.0, "mean_absolute_difference_as_percent_of_the_mean_size": 6.5, "mean_absolute_difference_in_changes_between_members_as_percent_of_their_mean_size": 20.0}, "optB88-vdW against rev-vdW-DF2": {"on_each_member's_sign": {"agree": 5, "disagree": 0}, "on_each_pair's_order": {"agree": 6, "disagree": 1, "too_close_to_tell": 3}, "mean_difference": -15.0, "mean_absolute_difference_as_percent_of_the_mean_size": 4.6, "mean_absolute_difference_in_changes_between_members_as_percent_of_their_mean_size": 60.0}, "RPBE against rev-vdW-DF2": {"on_each_member's_sign": {"agree": 3, "disagree": 0}, "on_each_pair's_order": {"agree": 0, "disagree": 0, "too_close_to_tell": 3}, "mean_difference": -8.33, "mean_absolute_difference_as_percent_of_the_mean_size": 5.0, "mean_absolute_difference_in_changes_between_members_as_percent_of_their_mean_size": 150.0}}}, {"quantity": "the lowest temperature at which one dose of the precursor by itself leaves a C atom a nm² in broken ligands, in K", "methods_and_checks": ["Our own mean-field simulations of thermal ALD on one face of the film, every 25 °C from 50 to 650 °C, with rate constants from plane-wave DFT: rev-vdW-DF2's structures and vibrations, and each functional's single points. Doses are 10 Pa of the precursor for 2 s and 100 Pa of each co-reactant for 10 s. optB88-vdW is close kin to rev-vdW-DF2, and RPBE has no dispersion, which can give a molecule a false barrier to landing. The model has only the film's own surface and buries free carbon only where a quantity says so, so it can miss the decomposition that ends a real window. It assumes that by-products never return, so that an uphill cycle can run, that a dose of Si or B limits itself, and that just one layer of a compound film can react in a cycle, and mixes freely. It also assumes that H and a co-reactant's own species don't crowd the precursor's, though in DFT's layers they do. Many windows rest on that, so a note gives rev-vdW-DF2's value with shared crowding where it differs. Each cycle has its own list of steps, whose choice can change a carbon-bearing precursor's growth hundreds of times, and decide whether there is any. A full layer can jam, since a step's products need their whole size in it, which can give a false lack of growth. Growth can be very sensitive to those sizes: making one residue 7% smaller cut one cycle's a hundredfold, and giving fragments that differ only in H their own sizes, in place of one, moved some onsets by over 200 K, in several functionals alike. Growth counts as the film's where it's near its composition, the precursor doesn't go on depositing with its residues, and no one foreign solid stays favoured, with over one atom a nm² of its foreign elements on the face, through all the doses (in unlimited growth, the precursor's) of the last cycle, or of most of the last ones where they swing. One usually is after some dose, so a real film may be impure. Growth doesn't count as self-limited where a longer dose of the precursor, or of a co-reactant with Al or Zn, was found to raise the deposit steeply, to several layers. All four functionals put every checked deposition from a halide, a carbonyl or RuO4 too far uphill, by about half of its enthalpy's mean size, so a lack of growth, or etching, may be false even where they agree. This model missed our pass mark against published processes (70% of each outcome right, and temperatures within 50 K, better than guessing their median and 75% in order). So did an earlier version, whose cases guided its changes. It ran at its own doses, on flat faces, and is fitted to no case, but wasn't built blind to any. Growth counted, self-limited or not, at any temperature that the paper tried, unless one foreign solid stayed favoured. The figures are rev-vdW-DF2's. Its new cases are too few for a pass. Of 6 processes that grew the metal, it grew it in 3, but all of those are just old cases with one more dose. In 6 that grew an oxide or a nitride, it grew no metal, but nothing else either. For 7 precursors, its temperatures of decomposition were a mean 219 K from the published ones (42% of the absolute temperature; +162 K with its sign), or 120 K (23%; +40 K) if their carbon can become graphite, against 85 K for guessing their median. Many of the published ones are only upper bounds, and one is disputed. On the old cases, which are no test of the changes, it grew the metal in 19 of the 24 that did (RPBE in 4, and rev-vdW-DF2 in 2 if every adsorbate crowds every other), and wrongly in 3 of the 11 that didn't. It was off by 78 K (16%; +58 K) in 18 lowest reported temperatures of growth, against 47 K for guessing, and by 267 K (50%; +255 K) in 8 of decomposition, or 126 K (24%; +37 K) with graphite, against 86 K. Temperatures outside 50 to 650 °C count as those ends, and without graphite 9 of the 15 precursors didn't decompose below 650 °C. Most of the processes that grew the metal burn the ligands of Ru, Rh or Ir, and none confirms the model's growth from a chloride, or of a silicide or an aluminide. The model also missed our pass mark on published processes for Co, Cu, Ni, Pt, W and four nitrides, with no silicide or aluminide among them. They were listed beforehand, but the model was then changed after runs on closely related cycles, and a few weren't calculated. In rev-vdW-DF2 it grew the metal in 13 of 15 that did (7 if every adsorbate crowds every other, and 4 in RPBE), though two of those were only a Cu precursor's own decomposition. The count stayed at 13 until more of nitrogen's steps were added, which made it 14, but that came after these results had been seen, so the gain is no test. It grew the metal in just 2 of 12 more that had been set aside as poorer tests. It grew a conducting nitride in 2 of 10 that did, and only from 450 °C. Of 28 that gave an oxide, another nitride or nothing, it wrongly grew the conductor in 11 (4 with that crowding), and nothing in 14. With O₂ or O₃ as the only co-reactant, all 12 processes of Co, Cu, Ni and W really gave oxides, but it gave the metal in 7. It was off by a mean 122 K (23% of the absolute temperature; +89 K with its sign) in 11 lowest reported temperatures of growth, most of all on the nitrides, against 79 K for guessing their median. In 11 temperatures of decomposition, many only bounds and none on Cu or Ni, it was off by 264 K (51%; +264 K), or 135 K (26%; +84 K) with graphite, against 66 K. Those figures count as 650 °C the 2 that didn't grow below that, and the 7 that didn't decompose (1 with graphite)."], "members": [{"member": "Ir(C2H4)2(acac)", "note": "None up to 923 K in RPBE. Perhaps lower in rev-vdW-DF2, r²SCAN+rVV10 and optB88-vdW. The precursor's carbon has no sink in the model's main runs, so any that stays shuts the face, and limits the growth by assumption. A lack of deposition by the precursor alone, or a window's upper end, is therefore no sign that it's stable. In the other limit, if its carbon can also become graphite with no barrier, which may be too easy, the precursor alone first goes on depositing at 150 °C in rev-vdW-DF2. Only bare C atoms and chains become graphite, so any other fragments can jam the face, and delay that by over 100 K.", "rev-vdW-DF2": 323.0, "r²SCAN+rVV10": 323.0, "optB88-vdW": 323.0}, {"member": "Ir(Me-amd)(CO)2", "note": "Perhaps lower in rev-vdW-DF2, r²SCAN+rVV10 and optB88-vdW. The precursor's carbon has no sink in the model's main runs, so any that stays shuts the face, and limits the growth by assumption. A lack of deposition by the precursor alone, or a window's upper end, is therefore no sign that it's stable. In the other limit, if its carbon can also become graphite with no barrier, which may be too easy, the precursor alone first goes on depositing at 175 °C in rev-vdW-DF2. Only bare C atoms and chains become graphite, so any other fragments can jam the face, and delay that by over 100 K.", "rev-vdW-DF2": 323.0, "r²SCAN+rVV10": 323.0, "optB88-vdW": 323.0, "RPBE": 448.0}, {"member": "Ir(acac)(CO)2", "note": "None up to 923 K in RPBE. Perhaps lower in rev-vdW-DF2, r²SCAN+rVV10 and optB88-vdW. The precursor's carbon has no sink in the model's main runs, so any that stays shuts the face, and limits the growth by assumption. A lack of deposition by the precursor alone, or a window's upper end, is therefore no sign that it's stable. In the other limit, if its carbon can also become graphite with no barrier, which may be too easy, the precursor alone first goes on depositing at 175 °C in rev-vdW-DF2. Only bare C atoms and chains become graphite, so any other fragments can jam the face, and delay that by over 100 K.", "rev-vdW-DF2": 323.0, "r²SCAN+rVV10": 323.0, "optB88-vdW": 323.0}, {"member": "Ir(acac)3", "note": "None up to 923 K in RPBE. Perhaps lower in rev-vdW-DF2, r²SCAN+rVV10 and optB88-vdW. The precursor's carbon has no sink in the model's main runs, so any that stays shuts the face, and limits the growth by assumption. A lack of deposition by the precursor alone, or a window's upper end, is therefore no sign that it's stable. In the other limit, if its carbon can also become graphite with no barrier, which may be too easy, the precursor alone first goes on depositing at 225 °C in rev-vdW-DF2. Only bare C atoms and chains become graphite, so any other fragments can jam the face, and delay that by over 100 K.", "rev-vdW-DF2": 323.0, "r²SCAN+rVV10": 323.0, "optB88-vdW": 323.0}, {"member": "Ir(hfac)(CO)2", "note": "None up to 923 K in RPBE. Perhaps lower in rev-vdW-DF2, r²SCAN+rVV10 and optB88-vdW. The precursor's carbon has no sink in the model's main runs, so any that stays shuts the face, and limits the growth by assumption. A lack of deposition by the precursor alone, or a window's upper end, is therefore no sign that it's stable. In the other limit, if its carbon can also become graphite with no barrier, which may be too easy, the precursor alone still stops up to 650 °C in rev-vdW-DF2. Other residues, or fragments that don't reach bare C, can still shut the face, so that is no sign of stability either.", "rev-vdW-DF2": 323.0, "r²SCAN+rVV10": 323.0, "optB88-vdW": 323.0}, {"member": "IrCl(CO)3", "note": "None up to 923 K in rev-vdW-DF2, r²SCAN+rVV10, optB88-vdW and RPBE. The precursor's carbon has no sink in the model's main runs, so any that stays shuts the face, and limits the growth by assumption. A lack of deposition by the precursor alone, or a window's upper end, is therefore no sign that it's stable. In the other limit, if its carbon can also become graphite with no barrier, which may be too easy, the precursor alone first goes on depositing at 200 °C in rev-vdW-DF2. Only bare C atoms and chains become graphite, so any other fragments can jam the face, and delay that by over 100 K. IrCl3 (which is assumed to be as volatile as IrI3) leaves as fast as its vapour pressure in the model allows at 525 to 600 °C in rev-vdW-DF2; 575 to 650 °C in r²SCAN+rVV10; 550 to 650 °C in optB88-vdW. That rate is an upper bound, and the pressure can be several powers of ten off, so any etching, onset or end of growth there is unsure."}], "agreement": {"margin": 25.0, "all methods but RPBE": {"on_each_member's_sign": {"agree": 5, "disagree": 0}, "on_each_pair's_order": {"agree": 0, "disagree": 0, "too_close_to_tell": 10}}, "all methods": {"on_each_member's_sign": {"agree": 5, "disagree": 0}, "on_each_pair's_order": {"agree": 0, "disagree": 0, "too_close_to_tell": 10}}, "r²SCAN+rVV10 against rev-vdW-DF2": {"on_each_member's_sign": {"agree": 5, "disagree": 0}, "on_each_pair's_order": {"agree": 0, "disagree": 0, "too_close_to_tell": 10}, "mean_difference": 0.0, "mean_absolute_difference_as_percent_of_the_mean_size": 0.0, "mean_absolute_difference_in_changes_between_members_as_percent_of_their_mean_size": null}, "optB88-vdW against rev-vdW-DF2": {"on_each_member's_sign": {"agree": 5, "disagree": 0}, "on_each_pair's_order": {"agree": 0, "disagree": 0, "too_close_to_tell": 10}, "mean_difference": 0.0, "mean_absolute_difference_as_percent_of_the_mean_size": 0.0, "mean_absolute_difference_in_changes_between_members_as_percent_of_their_mean_size": null}}}, {"quantity": "the lowest temperature at which the precursor by itself goes on depositing if its carbon can also become graphite with no barrier, in K", "methods_and_checks": ["Our own mean-field simulations of thermal ALD on one face of the film, every 25 °C from 50 to 650 °C, with rate constants from plane-wave DFT: rev-vdW-DF2's structures and vibrations, and each functional's single points. Doses are 10 Pa of the precursor for 2 s and 100 Pa of each co-reactant for 10 s. optB88-vdW is close kin to rev-vdW-DF2, and RPBE has no dispersion, which can give a molecule a false barrier to landing. The model has only the film's own surface and buries free carbon only where a quantity says so, so it can miss the decomposition that ends a real window. It assumes that by-products never return, so that an uphill cycle can run, that a dose of Si or B limits itself, and that just one layer of a compound film can react in a cycle, and mixes freely. It also assumes that H and a co-reactant's own species don't crowd the precursor's, though in DFT's layers they do. Many windows rest on that, so a note gives rev-vdW-DF2's value with shared crowding where it differs. Each cycle has its own list of steps, whose choice can change a carbon-bearing precursor's growth hundreds of times, and decide whether there is any. A full layer can jam, since a step's products need their whole size in it, which can give a false lack of growth. Growth can be very sensitive to those sizes: making one residue 7% smaller cut one cycle's a hundredfold, and giving fragments that differ only in H their own sizes, in place of one, moved some onsets by over 200 K, in several functionals alike. Growth counts as the film's where it's near its composition, the precursor doesn't go on depositing with its residues, and no one foreign solid stays favoured, with over one atom a nm² of its foreign elements on the face, through all the doses (in unlimited growth, the precursor's) of the last cycle, or of most of the last ones where they swing. One usually is after some dose, so a real film may be impure. Growth doesn't count as self-limited where a longer dose of the precursor, or of a co-reactant with Al or Zn, was found to raise the deposit steeply, to several layers. All four functionals put every checked deposition from a halide, a carbonyl or RuO4 too far uphill, by about half of its enthalpy's mean size, so a lack of growth, or etching, may be false even where they agree. This model missed our pass mark against published processes (70% of each outcome right, and temperatures within 50 K, better than guessing their median and 75% in order). So did an earlier version, whose cases guided its changes. It ran at its own doses, on flat faces, and is fitted to no case, but wasn't built blind to any. Growth counted, self-limited or not, at any temperature that the paper tried, unless one foreign solid stayed favoured. The figures are rev-vdW-DF2's. Its new cases are too few for a pass. Of 6 processes that grew the metal, it grew it in 3, but all of those are just old cases with one more dose. In 6 that grew an oxide or a nitride, it grew no metal, but nothing else either. For 7 precursors, its temperatures of decomposition were a mean 219 K from the published ones (42% of the absolute temperature; +162 K with its sign), or 120 K (23%; +40 K) if their carbon can become graphite, against 85 K for guessing their median. Many of the published ones are only upper bounds, and one is disputed. On the old cases, which are no test of the changes, it grew the metal in 19 of the 24 that did (RPBE in 4, and rev-vdW-DF2 in 2 if every adsorbate crowds every other), and wrongly in 3 of the 11 that didn't. It was off by 78 K (16%; +58 K) in 18 lowest reported temperatures of growth, against 47 K for guessing, and by 267 K (50%; +255 K) in 8 of decomposition, or 126 K (24%; +37 K) with graphite, against 86 K. Temperatures outside 50 to 650 °C count as those ends, and without graphite 9 of the 15 precursors didn't decompose below 650 °C. Most of the processes that grew the metal burn the ligands of Ru, Rh or Ir, and none confirms the model's growth from a chloride, or of a silicide or an aluminide. The model also missed our pass mark on published processes for Co, Cu, Ni, Pt, W and four nitrides, with no silicide or aluminide among them. They were listed beforehand, but the model was then changed after runs on closely related cycles, and a few weren't calculated. In rev-vdW-DF2 it grew the metal in 13 of 15 that did (7 if every adsorbate crowds every other, and 4 in RPBE), though two of those were only a Cu precursor's own decomposition. The count stayed at 13 until more of nitrogen's steps were added, which made it 14, but that came after these results had been seen, so the gain is no test. It grew the metal in just 2 of 12 more that had been set aside as poorer tests. It grew a conducting nitride in 2 of 10 that did, and only from 450 °C. Of 28 that gave an oxide, another nitride or nothing, it wrongly grew the conductor in 11 (4 with that crowding), and nothing in 14. With O₂ or O₃ as the only co-reactant, all 12 processes of Co, Cu, Ni and W really gave oxides, but it gave the metal in 7. It was off by a mean 122 K (23% of the absolute temperature; +89 K with its sign) in 11 lowest reported temperatures of growth, most of all on the nitrides, against 79 K for guessing their median. In 11 temperatures of decomposition, many only bounds and none on Cu or Ni, it was off by 264 K (51%; +264 K), or 135 K (26%; +84 K) with graphite, against 66 K. Those figures count as 650 °C the 2 that didn't grow below that, and the 7 that didn't decompose (1 with graphite)."], "members": [{"member": "Ir(C2H4)2(acac)", "note": "No temperature can be given in RPBE. With shared crowding, 448 K. The precursor's carbon has no sink in the model's main runs, so any that stays shuts the face, and limits the growth by assumption. A lack of deposition by the precursor alone, or a window's upper end, is therefore no sign that it's stable. In the other limit, if its carbon can also become graphite with no barrier, which may be too easy, the precursor alone first goes on depositing at 150 °C in rev-vdW-DF2. Only bare C atoms and chains become graphite, so any other fragments can jam the face, and delay that by over 100 K.", "rev-vdW-DF2": 423.0, "r²SCAN+rVV10": 473.0, "optB88-vdW": 423.0}, {"member": "Ir(Me-amd)(CO)2", "note": "With shared crowding, 398 K. The precursor's carbon has no sink in the model's main runs, so any that stays shuts the face, and limits the growth by assumption. A lack of deposition by the precursor alone, or a window's upper end, is therefore no sign that it's stable. In the other limit, if its carbon can also become graphite with no barrier, which may be too easy, the precursor alone first goes on depositing at 175 °C in rev-vdW-DF2. Only bare C atoms and chains become graphite, so any other fragments can jam the face, and delay that by over 100 K.", "rev-vdW-DF2": 448.0, "r²SCAN+rVV10": 498.0, "optB88-vdW": 448.0, "RPBE": 473.0}, {"member": "Ir(acac)(CO)2", "note": "The precursor's carbon has no sink in the model's main runs, so any that stays shuts the face, and limits the growth by assumption. A lack of deposition by the precursor alone, or a window's upper end, is therefore no sign that it's stable. In the other limit, if its carbon can also become graphite with no barrier, which may be too easy, the precursor alone first goes on depositing at 175 °C in rev-vdW-DF2. Only bare C atoms and chains become graphite, so any other fragments can jam the face, and delay that by over 100 K.", "rev-vdW-DF2": 448.0, "r²SCAN+rVV10": 473.0, "optB88-vdW": 448.0, "RPBE": 523.0}, {"member": "Ir(acac)3", "note": "No temperature can be given in RPBE. The precursor's carbon has no sink in the model's main runs, so any that stays shuts the face, and limits the growth by assumption. A lack of deposition by the precursor alone, or a window's upper end, is therefore no sign that it's stable. In the other limit, if its carbon can also become graphite with no barrier, which may be too easy, the precursor alone first goes on depositing at 225 °C in rev-vdW-DF2. Only bare C atoms and chains become graphite, so any other fragments can jam the face, and delay that by over 100 K.", "rev-vdW-DF2": 498.0, "r²SCAN+rVV10": 548.0, "optB88-vdW": 498.0}, {"member": "Ir(hfac)(CO)2", "note": "No temperature can be given in rev-vdW-DF2, r²SCAN+rVV10, optB88-vdW and RPBE. The precursor's carbon has no sink in the model's main runs, so any that stays shuts the face, and limits the growth by assumption. A lack of deposition by the precursor alone, or a window's upper end, is therefore no sign that it's stable. In the other limit, if its carbon can also become graphite with no barrier, which may be too easy, the precursor alone still stops up to 650 °C in rev-vdW-DF2. Other residues, or fragments that don't reach bare C, can still shut the face, so that is no sign of stability either."}, {"member": "IrCl(CO)3", "note": "The precursor's carbon has no sink in the model's main runs, so any that stays shuts the face, and limits the growth by assumption. A lack of deposition by the precursor alone, or a window's upper end, is therefore no sign that it's stable. In the other limit, if its carbon can also become graphite with no barrier, which may be too easy, the precursor alone first goes on depositing at 200 °C in rev-vdW-DF2. Only bare C atoms and chains become graphite, so any other fragments can jam the face, and delay that by over 100 K. IrCl3 (which is assumed to be as volatile as IrI3) leaves as fast as its vapour pressure in the model allows at 525 to 600 °C in rev-vdW-DF2; 575 to 650 °C in r²SCAN+rVV10; 550 to 650 °C in optB88-vdW. That rate is an upper bound, and the pressure can be several powers of ten off, so any etching, onset or end of growth there is unsure.", "rev-vdW-DF2": 473.0, "r²SCAN+rVV10": 523.0, "optB88-vdW": 498.0, "RPBE": 498.0}], "agreement": {"margin": 25.0, "all methods but RPBE": {"on_each_member's_sign": {"agree": 5, "disagree": 0}, "on_each_pair's_order": {"agree": 4, "disagree": 0, "too_close_to_tell": 6}}, "all methods": {"on_each_member's_sign": {"agree": 5, "disagree": 0}, "on_each_pair's_order": {"agree": 4, "disagree": 0, "too_close_to_tell": 6}}, "r²SCAN+rVV10 against rev-vdW-DF2": {"on_each_member's_sign": {"agree": 5, "disagree": 0}, "on_each_pair's_order": {"agree": 4, "disagree": 0, "too_close_to_tell": 6}, "mean_difference": 45.0, "mean_absolute_difference_as_percent_of_the_mean_size": 9.8, "mean_absolute_difference_in_changes_between_members_as_percent_of_their_mean_size": 28.6}, "optB88-vdW against rev-vdW-DF2": {"on_each_member's_sign": {"agree": 5, "disagree": 0}, "on_each_pair's_order": {"agree": 4, "disagree": 0, "too_close_to_tell": 6}, "mean_difference": 5.0, "mean_absolute_difference_as_percent_of_the_mean_size": 1.1, "mean_absolute_difference_in_changes_between_members_as_percent_of_their_mean_size": 28.6}, "RPBE against rev-vdW-DF2": {"on_each_member's_sign": {"agree": 3, "disagree": 0}, "on_each_pair's_order": {"agree": 0, "disagree": 0, "too_close_to_tell": 3}, "mean_difference": 41.7, "mean_absolute_difference_as_percent_of_the_mean_size": 9.1, "mean_absolute_difference_in_changes_between_members_as_percent_of_their_mean_size": null}}}, {"quantity": "the width of the film's window of self-limited growth up to 400 °C, in K (25 for each temperature in it)", "methods_and_checks": ["Our own mean-field simulations of thermal ALD on one face of the film, every 25 °C from 50 to 650 °C, with rate constants from plane-wave DFT: rev-vdW-DF2's structures and vibrations, and each functional's single points. Doses are 10 Pa of the precursor for 2 s and 100 Pa of each co-reactant for 10 s. optB88-vdW is close kin to rev-vdW-DF2, and RPBE has no dispersion, which can give a molecule a false barrier to landing. The model has only the film's own surface and buries free carbon only where a quantity says so, so it can miss the decomposition that ends a real window. It assumes that by-products never return, so that an uphill cycle can run, that a dose of Si or B limits itself, and that just one layer of a compound film can react in a cycle, and mixes freely. It also assumes that H and a co-reactant's own species don't crowd the precursor's, though in DFT's layers they do. Many windows rest on that, so a note gives rev-vdW-DF2's value with shared crowding where it differs. Each cycle has its own list of steps, whose choice can change a carbon-bearing precursor's growth hundreds of times, and decide whether there is any. A full layer can jam, since a step's products need their whole size in it, which can give a false lack of growth. Growth can be very sensitive to those sizes: making one residue 7% smaller cut one cycle's a hundredfold, and giving fragments that differ only in H their own sizes, in place of one, moved some onsets by over 200 K, in several functionals alike. Growth counts as the film's where it's near its composition, the precursor doesn't go on depositing with its residues, and no one foreign solid stays favoured, with over one atom a nm² of its foreign elements on the face, through all the doses (in unlimited growth, the precursor's) of the last cycle, or of most of the last ones where they swing. One usually is after some dose, so a real film may be impure. Growth doesn't count as self-limited where a longer dose of the precursor, or of a co-reactant with Al or Zn, was found to raise the deposit steeply, to several layers. All four functionals put every checked deposition from a halide, a carbonyl or RuO4 too far uphill, by about half of its enthalpy's mean size, so a lack of growth, or etching, may be false even where they agree. This model missed our pass mark against published processes (70% of each outcome right, and temperatures within 50 K, better than guessing their median and 75% in order). So did an earlier version, whose cases guided its changes. It ran at its own doses, on flat faces, and is fitted to no case, but wasn't built blind to any. Growth counted, self-limited or not, at any temperature that the paper tried, unless one foreign solid stayed favoured. The figures are rev-vdW-DF2's. Its new cases are too few for a pass. Of 6 processes that grew the metal, it grew it in 3, but all of those are just old cases with one more dose. In 6 that grew an oxide or a nitride, it grew no metal, but nothing else either. For 7 precursors, its temperatures of decomposition were a mean 219 K from the published ones (42% of the absolute temperature; +162 K with its sign), or 120 K (23%; +40 K) if their carbon can become graphite, against 85 K for guessing their median. Many of the published ones are only upper bounds, and one is disputed. On the old cases, which are no test of the changes, it grew the metal in 19 of the 24 that did (RPBE in 4, and rev-vdW-DF2 in 2 if every adsorbate crowds every other), and wrongly in 3 of the 11 that didn't. It was off by 78 K (16%; +58 K) in 18 lowest reported temperatures of growth, against 47 K for guessing, and by 267 K (50%; +255 K) in 8 of decomposition, or 126 K (24%; +37 K) with graphite, against 86 K. Temperatures outside 50 to 650 °C count as those ends, and without graphite 9 of the 15 precursors didn't decompose below 650 °C. Most of the processes that grew the metal burn the ligands of Ru, Rh or Ir, and none confirms the model's growth from a chloride, or of a silicide or an aluminide. The model also missed our pass mark on published processes for Co, Cu, Ni, Pt, W and four nitrides, with no silicide or aluminide among them. They were listed beforehand, but the model was then changed after runs on closely related cycles, and a few weren't calculated. In rev-vdW-DF2 it grew the metal in 13 of 15 that did (7 if every adsorbate crowds every other, and 4 in RPBE), though two of those were only a Cu precursor's own decomposition. The count stayed at 13 until more of nitrogen's steps were added, which made it 14, but that came after these results had been seen, so the gain is no test. It grew the metal in just 2 of 12 more that had been set aside as poorer tests. It grew a conducting nitride in 2 of 10 that did, and only from 450 °C. Of 28 that gave an oxide, another nitride or nothing, it wrongly grew the conductor in 11 (4 with that crowding), and nothing in 14. With O₂ or O₃ as the only co-reactant, all 12 processes of Co, Cu, Ni and W really gave oxides, but it gave the metal in 7. It was off by a mean 122 K (23% of the absolute temperature; +89 K with its sign) in 11 lowest reported temperatures of growth, most of all on the nitrides, against 79 K for guessing their median. In 11 temperatures of decomposition, many only bounds and none on Cu or Ni, it was off by 264 K (51%; +264 K), or 135 K (26%; +84 K) with graphite, against 66 K. Those figures count as 650 °C the 2 that didn't grow below that, and the 7 that didn't decompose (1 with graphite)."], "members": [{"member": "Ir(C2H4)2(acac)", "note": "The precursor's carbon has no sink in the model's main runs, so any that stays shuts the face, and limits the growth by assumption. A lack of deposition by the precursor alone, or a window's upper end, is therefore no sign that it's stable. In the other limit, if its carbon can also become graphite with no barrier, which may be too easy, the precursor alone first goes on depositing at 150 °C in rev-vdW-DF2. Only bare C atoms and chains become graphite, so any other fragments can jam the face, and delay that by over 100 K.", "rev-vdW-DF2": 0.0, "r²SCAN+rVV10": 0.0, "optB88-vdW": 0.0, "RPBE": 0.0}, {"member": "Ir(Me-amd)(CO)2", "note": "The precursor's carbon has no sink in the model's main runs, so any that stays shuts the face, and limits the growth by assumption. A lack of deposition by the precursor alone, or a window's upper end, is therefore no sign that it's stable. In the other limit, if its carbon can also become graphite with no barrier, which may be too easy, the precursor alone first goes on depositing at 175 °C in rev-vdW-DF2. Only bare C atoms and chains become graphite, so any other fragments can jam the face, and delay that by over 100 K. Growth counts as self-limited at 650 °C in RPBE, though it's unlimited at a lower temperature. Only thresholds tell the two apart, so it may still rise in step with the dose.", "rev-vdW-DF2": 0.0, "r²SCAN+rVV10": 0.0, "optB88-vdW": 0.0, "RPBE": 0.0}, {"member": "Ir(acac)(CO)2", "note": "The precursor's carbon has no sink in the model's main runs, so any that stays shuts the face, and limits the growth by assumption. A lack of deposition by the precursor alone, or a window's upper end, is therefore no sign that it's stable. In the other limit, if its carbon can also become graphite with no barrier, which may be too easy, the precursor alone first goes on depositing at 175 °C in rev-vdW-DF2. Only bare C atoms and chains become graphite, so any other fragments can jam the face, and delay that by over 100 K.", "rev-vdW-DF2": 0.0, "r²SCAN+rVV10": 0.0, "optB88-vdW": 0.0, "RPBE": 0.0}, {"member": "Ir(acac)3", "note": "The precursor's carbon has no sink in the model's main runs, so any that stays shuts the face, and limits the growth by assumption. A lack of deposition by the precursor alone, or a window's upper end, is therefore no sign that it's stable. In the other limit, if its carbon can also become graphite with no barrier, which may be too easy, the precursor alone first goes on depositing at 225 °C in rev-vdW-DF2. Only bare C atoms and chains become graphite, so any other fragments can jam the face, and delay that by over 100 K.", "rev-vdW-DF2": 0.0, "r²SCAN+rVV10": 0.0, "optB88-vdW": 0.0, "RPBE": 0.0}, {"member": "Ir(hfac)(CO)2", "note": "The precursor's carbon has no sink in the model's main runs, so any that stays shuts the face, and limits the growth by assumption. A lack of deposition by the precursor alone, or a window's upper end, is therefore no sign that it's stable. In the other limit, if its carbon can also become graphite with no barrier, which may be too easy, the precursor alone still stops up to 650 °C in rev-vdW-DF2. Other residues, or fragments that don't reach bare C, can still shut the face, so that is no sign of stability either.", "rev-vdW-DF2": 0.0, "r²SCAN+rVV10": 0.0, "optB88-vdW": 0.0, "RPBE": 0.0}, {"member": "IrCl(CO)3", "note": "The precursor's carbon has no sink in the model's main runs, so any that stays shuts the face, and limits the growth by assumption. A lack of deposition by the precursor alone, or a window's upper end, is therefore no sign that it's stable. In the other limit, if its carbon can also become graphite with no barrier, which may be too easy, the precursor alone first goes on depositing at 200 °C in rev-vdW-DF2. Only bare C atoms and chains become graphite, so any other fragments can jam the face, and delay that by over 100 K. IrCl3 (which is assumed to be as volatile as IrI3) leaves as fast as its vapour pressure in the model allows at 525 to 600 °C in rev-vdW-DF2; 575 to 650 °C in r²SCAN+rVV10; 550 to 650 °C in optB88-vdW. That rate is an upper bound, and the pressure can be several powers of ten off, so any etching, onset or end of growth there is unsure. At 175 to 225 °C in rev-vdW-DF2; 200 to 275 °C in r²SCAN+rVV10; 150 to 225 °C in optB88-vdW growth counts as unlimited only because it's over 30 atoms a nm². It may be saturated, since one layer of Si or B can reduce about 70. ", "rev-vdW-DF2": 0.0, "r²SCAN+rVV10": 0.0, "optB88-vdW": 0.0, "RPBE": 0.0}, {"member": "IrCl3", "note": "With shared crowding, 0 K. At 225 °C rev-vdW-DF2 favours solid Ir3Si4 after Si2H6, by 1.05 eV an atom. The model keeps such atoms on top, for another dose to remove, so a real film may be less pure, or that solid. In rev-vdW-DF2, if it is as volatile as IrI3, IrCl3's dose is over 10,000 times its vapour pressure at 50 to 600 °C, so it would probably just condense there. The model doesn't let it, so any growth there may be false.", "rev-vdW-DF2": 100.0, "optB88-vdW": 100.0, "RPBE": 0.0}, {"member": "IrF6", "note": "With shared crowding, 0 K. At 375 °C rev-vdW-DF2 favours solid Ir3Si4 after Si2H6, by 1.08 eV an atom. The model keeps such atoms on top, for another dose to remove, so a real film may be less pure, or that solid. Up to 400 °C the film is etched as IrF4 in only some functionals (350 to 400 °C in RPBE), so that may be their error. Near or below the simulated amounts of SiF*, DFT's layers rebuild the face or react, so their saturation is unsure, and a real face may go on reacting.", "rev-vdW-DF2": 100.0, "r²SCAN+rVV10": 25.0, "optB88-vdW": 100.0, "RPBE": 25.0}]}]}